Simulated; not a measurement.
{"what": "One Ar atom of 50 eV hits Si(100)-(2×1), with one Br on each dimer atom, along the normal, as an ion from a plasma would", "aimed_at": "a point 0.1 Å from the middle of the widest gap between the top atoms", "series": "Other records change one of the energy, the projectile, the angle, the aim and the surface.", "method": "Born–Oppenheimer dynamics on r²SCAN forces from plane-wave PAW DFT in VASP, at a cutoff of 400 eV, with the PAW files Si_GW, H_GW, Br_GW and Ar_GW, the Γ point, Gaussian smearing of 0.08 eV and no dipole correction. Our script moved the atoms by velocity Verlet, with a varying time step. The slab was relaxed in r²SCAN, to forces of 0.04 eV/Å, and starts at rest, with no thermal or zero-point motion. The Ar arrives as a neutral atom with 50 eV far from the surface, and stands for an ion that has been neutralised on its way in. The atoms at the slab's back are on weak springs, with friction and a mass of at least 16 daltons, so that they take up the shock as a deep solid would. Atoms over 6.1 Å to the side of the first contact have a weaker friction, which takes up what would have spread sideways, unless the projectile has touched them or they're off their sites. Spin-polarised states are tried as atoms come loose. They're also tried every 70 steps while a bond is broken. If a trial's state is lower, and the atom or group that gains the moment is loose, that gets the difference back as motion, having been pulled back by too high a state. Otherwise the difference is lost. Whatever comes clear of the slab is taken out of the cell, and its energy is corrected for the rest of its way by calculating it and the slab apart. The run ends 60 fs after the last atom had 1 eV or was on its way out, or at a limit of time or steps. It goes on for up to 510 fs after the hardest collision while a halogen, or a projectile heavier than He, is driven in and most of the energy is potential, since it may then rebound. If a bond has changed, an atom other than H is over 2 Å from its place, or the slab has gained or lost an atom, it's then relaxed with its back held, which is a sudden quench.", "surface": "The slab was cut from the bulk crystal, with 7 atomic layers and an H-capped back. The lowest 2 layers and their H are held. For this impact it was repeated sideways, to 2 times the area and thickened by 2.7 Å of its crystal. The cell is Si₁₄₄Br₁₆H₃₂, over 236 Å², and 13.7 Å thick. Here only 64 atoms count as its back, and the rest are free.", "known_errors": "This is one trajectory, and no yield or mean. The first collision changes smoothly with the aim and the energy, but what leaves and what damage stays can change wholly with a shift of a few tenths of an Å, as a real surface's vibrations would bring. The surface is undamaged, where one under a plasma is soon disordered. The electrons stay in their ground state, so an ion's neutralisation energy and any heating of the electrons are left out. Along the part of its path that lies no more than 1 Å outside the slab, Lindhard and Scharff's formula puts the projectile's loss to them at 2.6 eV (5% of its energy), which is only a rough guide for so slow an atom. The usual cells' sizes and frictions were tested with the learned potential NEP89 and a ZBL repulsion, on 780 impacts of Ar at 25 to 75 eV on 13 surfaces, against cells of about 800 to 1,500 atoms, which for the amorphous ones were wider but no deeper. The projectile's fate was the same in 97%, and the energy that it kept differed by a mean 0.4% of the impact's. Where either cell lost an atom off its top, both lost as many in about 70%. The counts of broken bonds differed by 28% of their mean. This sort of impact hasn't been checked against measurements.", "depths": "Depths count down from the host's top, which is the highest atom of its own elements in the slab at rest, outside any loose molecule, and are negative above that. Bonds are judged by distance.", "first_atoms_near_the_line_of_flight_in_r²SCAN": [{"atom": "Si", "depth_Å": 1.21, "off_the_line_by_Å": 1.9, "bonded_to": "4 Si", "its_shortest_bond_Å": 2.35}, {"atom": "Si", "depth_Å": 2.45, "off_the_line_by_Å": 0.15, "bonded_to": "4 Si", "its_shortest_bond_Å": 2.37}, {"atom": "Si", "depth_Å": 3.84, "off_the_line_by_Å": 1.84, "bonded_to": "4 Si", "its_shortest_bond_Å": 2.37}, {"atom": "Si", "depth_Å": 6.64, "off_the_line_by_Å": 1.8, "bonded_to": "4 Si", "its_shortest_bond_Å": 2.34}], "the_hardest_collision": {"about": "The step with the greatest force on the projectile, before anything had left. Its potential energy counts from the slab at rest and the projectile far away, and is a single point in each method on r²SCAN's structures. ", "fs": 43.7, "depth_Å": 1.31, "nearest_atom": "Si", "distance_Å": 1.37, "r²SCAN_force_eV_per_Å": 71.5, "the_projectile's_kinetic_energy_eV": 14.17, "potential_energy_eV": {"r²SCAN": 24.66, "r²SCAN+rVV10": 24.48, "PBEsol": 23.64, "RPBE": 25.25}, "the_methods'_spread": "1.61 eV, which is 3% of the impact's energy"}, "starting_structure": {"about": "36 atoms at and beneath the first contact, relaxed in r²SCAN. All places are in Cartesian Å, with x and y from the aim, and z from the host's top. The line of flight crosses x = y = 0 at z = -0.01.", "cell": [[10.872, 10.872, 0.0], [-10.872, 10.872, 0.0], [0.0, 0.0, 27.7]], "r²SCAN_gap_on_these_k-points_eV": 1.2, "atoms": ["Br 2.57 0.02 2.10", "Br -0.15 -2.69 2.10", "Br -0.14 2.73 2.10", "Br -2.86 0.01 2.10", "Si 3.08 -0.49 -0.01", "Si 0.36 -3.21 -0.01", "Si -0.65 3.24 0.00", "Si -3.37 0.52 0.00", "Si 4.78 -2.20 0.00", "Si 2.07 -4.91 0.00", "Si -2.36 4.95 -0.01", "Si -5.08 2.23 -0.01", "Si -1.57 1.44 -1.20", "Si 1.15 4.16 -1.20", "Si -4.29 -1.27 -1.20", "Si 3.86 -3.99 -1.20", "Si 1.28 -1.41 -1.21", "Si 4.00 1.31 -1.21", "Si -1.44 -4.13 -1.21", "Si -4.16 4.03 -1.21", "Si -0.15 0.02 -2.45", "Si 2.57 2.74 -2.45", "Si -2.87 -2.70 -2.45", "Si 2.58 -2.70 -2.69", "Si -2.86 2.73 -2.69", "Si 5.29 0.01 -2.69", "Si 1.21 1.38 -3.84", "Si -1.50 -1.34 -3.84", "Si 3.93 -1.34 -4.02", "Si -1.50 4.09 -4.02", "Si 1.22 -4.06 -4.02", "Si -4.22 1.37 -4.02", "Si 2.55 0.04 -5.29", "Si -0.17 -2.68 -5.29", "Si -0.11 2.70 -5.29", "Si -2.83 -0.02 -5.29"]}, "run_times": ["r²SCAN relaxation in VASP (192 atoms): 1,240 s on 32 vCPUs (AMD EPYC).", "single points of a free atom or molecule in VASP, in several spin states (r²SCAN), 2 runs (1 atoms): 32 to 36 s each on 16 vCPUs (AMD EPYC, Intel Xeon).", "a leg of a r²SCAN trajectory in VASP, 8 runs (193 atoms): 4,532 to 9,061 s each on 32 vCPUs (AMD EPYC, Intel Xeon).", "single points in VASP (r²SCAN, r²SCAN+rVV10, PBEsol, RPBE), 2 runs (192 to 193 atoms): 563 to 626 s each on 32 vCPUs (AMD EPYC).", "single points of a free atom or molecule in VASP, in several spin states (r²SCAN, r²SCAN+rVV10, PBEsol, RPBE) (1 atoms): 54 s on 16 vCPUs (AMD EPYC).", "r²SCAN single point in VASP, with Bader's charges by critic2 (192 atoms): 284 s on 32 vCPUs (AMD EPYC)."]}